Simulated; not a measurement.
{"formula": "Zr2Ta3Mo", "space_group": "R-3m", "property": "plasma frequency and Fermi velocity", "method": {"name": "r²SCAN", "program": "The DFT code and BoltzTraP2 26.3.1", "known_error": "In our tests on 28 metals, its plasma frequencies missed the measured ones by 13% in the median and were mostly too high, most of all in the magnets Fe and FeSn, at 1.7 and 2.6 times the measured."}, "notes": ["BoltzTraP2 interpolated the bands from 1313 irreducible k-points. The sums over the Fermi surface are at 300 K, without spin–orbit coupling. The plasma frequency is Drude's, unscreened. All electrons are taken to have one mean free path λ, which isn't calculated. Correlations that make electrons heavier are left out."], "structure": {"cell": {"a": 5.661, "c": 12.779}, "sites": [["Zr", "6c", 0, 0, 0.3745], ["Ta", "9d", 0.5, 0, 0.5], ["Mo", "3a", 0, 0, 0]], "relaxed_in": "r²SCAN", "starting_structure": "a guess, made by putting other elements into another crystal's structure, and relaxing or resizing it with learned potentials"}, "values": {"plasma_frequency_eV": 3.69, "rms_fermi_velocity_1e5_m_per_s": 2.84, "resistivity_times_mean_free_path_1e-16_ohm_m2": 11.0, "lowest_plasma_frequency_eV": 3.57, "highest_plasma_frequency_eV": 3.93, "resistivity_times_mean_free_path_along_best_axis_1e-16_ohm_m2": 9.22, "resistivity_times_mean_free_path_along_worst_axis_1e-16_ohm_m2": 12.1}, "ground_state": {"method": "r²SCAN", "program": "dft", "energy_above_hull_meV_per_atom": 45, "magnetic_order": "none"}, "notes_on_the_results": {"notes": ["The plasma frequency is 3.57 eV in the ab plane and 3.93 along c, with a root mean square of 3.69. On their own k-mesh, these sums have 1.28 states per eV and atom at the Fermi level.", "The resistivity times λ is 12.1 × 10⁻¹⁶ Ω m² in the ab plane and 9.22 along c, with a harmonic mean of 11.0."]}, "run_times": {"this_property": ["r²SCAN single point with band energies, 2 runs (6 atoms, 432 k-points): 7 s (bands at 77 k-points) and 12 s (bands at 189 k-points) on 4 vCPUs (AMD EPYC).", "r²SCAN single point with band energies, 5 runs (6 atoms, 432 k-points): from 9 s (bands at 320 k-points) to 14 s (bands at 1,313 k-points) on 16 vCPUs (AMD EPYC), summing to 54 s.", "BoltzTraP2, band interpolation and Boltzmann transport, 4 runs (6 atoms, 7 bands): from 6 s (77 irreducible k-points) to 15 s (1,313 irreducible k-points) on 4 vCPUs (AMD EPYC), summing to 35 s.", "Together these used 18 vCPU-minutes."]}}